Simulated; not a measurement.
{"film": "amorphous InGaZnO₄ of low density (5.53 g/cm³)", "defect": "one F in place of an O", "series": "F atoms in place of O in amorphous InGaZnO₄ of low density (5.53 g/cm³), from site to site", "method": "Plane-wave PAW DFT in our DFT code, at the one k-point (¼, ¼, ¼) and at the film's own fixed lattice. r²SCAN found the structures, with the middle of a smooth cutoff at 330 eV in the searches and then at 540 eV. HSE06, DD-PBE0 and HISS are single points at those structures, at 510 eV. DD-PBE0 has 1/ε∞ = 0.292 of exact exchange, by the film's calculated ε∞, and HISS is a double range-separated hybrid. An even number of electrons was relaxed without spin, and then tested for a lower magnetic state in r²SCAN, but not in the hybrids. \"HSE06, relaxed\" is no single point, but has each structure converged again in HSE06. At each charge DFT relaxed starting structures about the site. Where a first round of those gave a form of the wanted sort, with an even number of electrons, a learned potential proposed more. The lowest form of that sort was taken, which needn't be the lowest in the cell. Where hops were searched, it then settled, step by step, into any lower minimum that it reaches with its charge kept, either over less than 0.2 eV or, if that minimum is no hop away, by a way no higher than its lowest hop. The film wasn't annealed about it. At +1 it's the ion F⁻ at the chosen O's site, or within 2.5 Å of it. At −1, r²SCAN searched for a form that traps two further electrons on metals, of which one lies within 4.2 Å of that site or of the ion. Where there is none, or the level (+1/−1) lies over the conduction edge, it's a shallow donor as far as this search shows, and any such trap is at most metastable. Its starts had the ion at or beside its site, so that form and level are for an ion that has had no time to diffuse away. Parting into a neutral vacancy and a distant ion is often lower, and is estimated apart, where both were calculated. That adds the vacancy's formation energy to that of the added ion that is its cell's lowest in r²SCAN, with no interaction or barrier. Charge 0 wasn't searched, since all three traps of one electron that we tested gave it to the band in a larger cell. A hop moves the defect by over 1.5 Å, or changes which anions are bonded to each other. It keeps its charge all the way, and in r²SCAN has a barrier back of at least 0.15 eV. Ways on which the charge leaves for a band weren't aimed at, and don't count. A move of under 2.5 Å counts only if the ion both loses a metal and gains one. Changing places with an O was hardly searched. A hop may only cross the void that it's in, and leaving that can take several times as much, so the lowest doesn't show how mobile it is. Its hops were aimed at places between the film's atoms. Most leave its own site vacant, though an O may move in. Those by way of a second vacancy, which may be far lower, weren't searched. A hop's barrier is r²SCAN's highest saddle over the start, with no zero-point energy or correction for images. Where it has several, those within 0.1 eV of that one were tested too, and some lower ones, as where its prefactor is large. Its rate adds the waiting time over any of them that lengthens the wait by a quarter or more in some method. An untested one may still be the slowest. A rate is along that one way, and counts no time in any minimum but the start. A hop's end may fall further. A single hop may be undone, so these aren't the activation energies of diffusion. Climbing-image nudged elastic bands (NEBs) ran towards the likeliest neighbouring minima. A saddle was sought at each hump, and any that converged was relaxed down both sides, until saddles, or NEBs with no hump, joined the two ends, or a few rounds had run. The lowest hops found are given, with each sort of end in turn. Rates are from harmonic transition-state theory with quantum modes and no thermal expansion, times Skodje and Truhlar's tunnelling factor for a parabolic barrier. A prefactor is one saddle's rate divided by exp(−barrier/kT), so it includes the zero-point energy, which the barrier leaves out. Every method's rate has r²SCAN's prefactor, in which any other mode within 15 cm⁻¹ of zero counts as 15. The modes are the whole cell's, at the lower cutoff. Structures and charges are r²SCAN's. A way that was still unjoined after a few rounds of NEBs was dropped, unless those put it under every joined hop, in which case more were run. In, Ga and Zn count as bonded to O, F or N within 2.65, 2.35 and 2.5 Å, and to Cl within 0.35 more. Two anions are bonded within 2.1 Å, or 2.3 with Cl. A metal's count of O leaves out an added O₂. Its bond to O is broken or made if it passes that length by 0.15 Å on both sides.", "film's_making": "The film is modelled by 8 cubic, periodic and stoichiometric cells of 168 atoms, with no surface and no hydrogen of their own. A learned potential cooled each from a melt, at 10 K/ps from 1,900 to 700 K, in a swollen box that it then released, which left it less dense, with wider voids. r²SCAN relaxed the cells to zero pressure, though a cube keeps a shear stress of about 1 GPa, and aged them: it put a vacancy (neutral, and +2) or a proton at each O, or a hydride beside each metal atom, relaxed, undid that and relaxed again, and kept any form that was over 0.04 eV lower with no O–O or metal–metal bond. A wider search can still find lower ones. A sputtered or ALD film isn't made so, and its structure may differ.", "known_errors": "At 14 sites of seven such defects in two compositions, r²SCAN's search was repeated with about twice the starts and paths. Two, of F and Cl in an O's place, found lower starts and hadn't ended. Of the others' 14 lowest barriers, eight stayed within 0.05 eV, and six fell, by 3 to 23%, so a lower hop is often missed. Converged again in cells four times as large, in r²SCAN at the lower cutoff, 13 barriers moved by 0.06 eV (root mean square; 4% of their mean), and one of them by about 20%. Another, which moves 26 atoms, didn't converge there. At the same structures, 94 r²SCAN barriers, none of them O₂'s, differed in VASP by 0.05 eV (root mean square; 4% of their mean), and the oxide ion's by 9%. Against the RPA at the same structures, 131 barriers of F, Cl, N₂ and the oxide ion differed by 8% in r²SCAN, 4% in HSE06, 5% in DD-PBE0 and 14% in HISS (root mean squares, over their mean of 1.3 eV). These defects' prefactors weren't tested, and nor was the harmonic approximation.", "lab_check": "We know of no measured barrier or rate that is surely this defect's, so these values are unchecked.", "cell": {"atoms": "In24 Ga24 Zn24 O96", "side_Å": 13.27, "film's_density_g/cm³": 5.53}, "site": "cell 6, site 164 (InGaZn2), an O that was chosen at random, apart from its cell's others", "charges": [{"charge": "+1", "start": {"it_is": "a fluoride ion", "its_anions": [{"atom": "F", "its_metals_(and_how_many_O_each_has)": "Ga at 1.92 Å (4 O), Zn at 2.10 Å (3 O), In at 2.32 Å (4 O)", "Bader_charge_e": -0.8}]}, "search": "18 relaxations at neighbouring places, 7 NEBs and 9 saddles, some of which may be the same", "hops": [{"hop": "F changes places with an O", "its_move_Å": 3.0, "its_metals": {"kept": "Ga", "lost": "InZn", "gained": "In2"}, "from_its_site_at_the_start_and_the_end_Å": [0.3, 3.2], "an_O_ends_within_1_Å_of_where_it_was": true, "saddles_on_the_way": 1, "film's_change": {"furthest_move": "F by 3.00 Å", "move_over_0.5_Å": "1 F and 1 O", "bonds_broken": "2 In–O", "bonds_made": "1 In–O and 1 Zn–O"}, "saddle": {"its_unstable_mode_moves_most": "F", "its_anions": [{"atom": "F", "its_metals_(and_how_many_O_each_has)": "Ga at 1.90 Å (4 O), Zn at 1.95 Å (3 O)", "Bader_charge_e": -0.8}], "atoms_within_3.5_Å_of_the_moving_F_xyz": "F 0.00 0.00 0.00; Ga 0.09 -1.38 1.30; Zn -1.47 0.93 -0.87; O 0.73 -2.32 -0.33; O -0.35 0.07 2.44; O -0.07 1.97 -1.62; O 2.42 -0.24 -1.36; Ga 1.35 0.99 -2.25; In 0.83 1.81 2.16; O 1.82 2.36 0.46; O -2.20 -0.28 -2.19; O -1.36 -2.67 1.09; O -2.87 1.58 0.23; Ga 2.27 -2.11 -1.29; In -2.33 1.18 2.27; In 3.35 0.93 0.09", "imaginary_wavenumber_cm⁻¹": 47}, "end": {"it_is": "a fluoride ion", "its_anions": [{"atom": "F", "its_metals_(and_how_many_O_each_has)": "In at 2.18 Å (4 O), Ga at 2.25 Å (4 O), In at 2.32 Å (5 O)", "Bader_charge_e": -0.8}]}, "end_over_the_start_eV": {"r²SCAN": -0.19, "HSE06": -0.15, "DD-PBE0": -0.13, "HISS": -0.08, "HSE06, relaxed": -0.15}, "barrier_eV": {"r²SCAN": 1.9, "HSE06": 1.97, "DD-PBE0": 2.05, "HISS": 2.24, "HSE06, relaxed": 1.98}, "barrier's_range_across_methods": {"eV": 0.34, "percent_of_their_mean": 17}, "zero-point_change_eV": -0.04, "rates": {"100 °C": {"prefactor_THz": 18.0, "log10_of_the_rate_per_second": {"r²SCAN": -12.4, "HSE06": -13.4, "DD-PBE0": -14.4, "HISS": -17.0, "HSE06, relaxed": -13.5}, "range_in_decades": 4.6}, "250 °C": {"prefactor_THz": 15.0, "log10_of_the_rate_per_second": {"r²SCAN": -5.1, "HSE06": -5.8, "DD-PBE0": -6.6, "HISS": -8.4, "HSE06, relaxed": -5.9}, "range_in_decades": 3.3}, "400 °C": {"prefactor_THz": 14.0, "log10_of_the_rate_per_second": {"r²SCAN": -1.1, "HSE06": -1.6, "DD-PBE0": -2.2, "HISS": -3.6, "HSE06, relaxed": -1.7}, "range_in_decades": 2.6}}}], "barriers_of_the_other_hops_that_were_found,_in_r²SCAN_at_the_lower_cutoff_eV": [2.21, 2.48, 2.51], "notes": ["r²SCAN's search also met a minimum 0.19 eV under the start, with the defect 3.0 Å away and 2 of the atoms moved by over 0.5 Å."]}], "note_on_the_runs": "A run of rough relaxations has up to four, with the time of all and the steps of the longest.", "run_times": ["rough r²SCAN relaxations of a search, in our DFT code, 5 runs (168 atoms): 772 to 1,486 s each on 4 vCPUs (AMD EPYC, Intel Xeon).", "rough r²SCAN bands, with their saddles and descents, in our DFT code, 7 runs (168 atoms): 1,751 to 4,307 s each on 4 vCPUs (AMD EPYC, Intel Xeon).", "r²SCAN saddle search and single point, in our DFT code (168 atoms): 800 s on 8 vCPUs (Intel Xeon).", "single points in HSE06, DD-PBE0, HISS, with the search for lower states, in our DFT code, 2 runs (168 atoms): 40 to 65 s each on one H100.", "HSE06 saddle search and single point, in our DFT code (168 atoms): 42 s on one H100.", "r²SCAN relaxation and single point, in our DFT code (168 atoms): 186 s on 8 vCPUs (AMD EPYC).", "HSE06 relaxation and single point, in our DFT code (168 atoms): 27 s on one H100.", "the whole cell's rough r²SCAN force constants, by finite differences, in our DFT code, 2 runs (168 atoms): 221 to 235 s each on one H100."]}